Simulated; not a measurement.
{"property": "how strain changes a point defect's energies", "host": "silicon", "formula": "Si", "defect": "an interstitial N", "symbol": "N_i", "method": "Plane-wave PAW DFT, in a supercell of 256 sites with one k-point away from Γ, Gaussian smearing of 0.01 eV and no symmetry, at 0 K and without vibrations, dispersion or spin–orbit coupling. Each charge starts from its own lowest site, structure and spin, which a search of many sites, rebonded shapes and random moves had found in r²SCAN and HSE06, without strain and with an older build. HSE06 relaxed the atoms to 0.005 eV/Å without strain, and to 0.01 at each strain of the series. DD-r²SCAN and r²SCAN each moved the atoms again, without strain. Each method has its own lattice and elastic constants, and its cutoff's middle is 510 eV in HSE06, 570 eV in DD-r²SCAN and 570 eV in r²SCAN. DD-r²SCAN is a dielectric-dependent global hybrid on r²SCAN, whose 8.5% of exact exchange is the inverse of r²SCAN's optical permittivity. G₀W₀ gives only the slope of the host's gap, on r²SCAN's orbitals and lattice and among 6×6×6 k-points, and warned that its gap or screening isn't converged. Each relaxed cell was searched for lower electronic states, with an open shell's net spin held. A strained one starts from the unstrained structure and magnetic order, so another form may come lower under strain. Dipoles come from the stress less the perfect supercell's, averaged over the defect's own symmetry. Charged formation energies have Kumagai and Oba's correction, with r²SCAN's static permittivity and its slope in the strain. Their dipoles take the band edge's own slope, in place of the program's estimated offset.", "known_error": "Against measurements, and as a share of their mean size, HSE06 missed the volumes of 12 dopants in Si, Ge, GaAs and diamond by 20% on average, the pressure shifts of 16 levels in Si, Ge, GaAs and InP by 19%, and the traceless dipoles of 6 defects in Si and diamond by 26%, with every clear sign right. Most of those levels' shifts are largely the band's own. No other host was checked, and so no oxide or nitride.", "definitions": "Strain and stress are positive in tension. The conventional cell's a lies along x and its b in the plane of x and y, and tensors are listed as xx, yy, zz, yz, xz and xy. The elastic dipole is minus the formation energy's slope in the strain, with the atoms' chemical potentials fixed. The relaxation volume is that energy's slope in the pressure, where 1 Å³ is 6.24 meV/GPa. It's the crystal's change of volume at a fixed number of sites. An atom's listed neighbours are only its nearest, and may leave out bonds that are over about a tenth longer. A charged defect's values depend on where its electrons go, and have the Fermi level tied to the valence band's top unless they name the conduction band. Where a strain splits either edge, dipoles and slopes take its mean, while the series takes the highest valence state and the lowest conduction one. Under biaxial strain the crystal is a film on the named plane with a free face, and under uniaxial stress a bar along the named direction with free sides, both by linear elasticity. Slopes are for the printed orientation under each equivalent plane or direction. The series takes at each sign the one that lowers the energy most, as if the defect could turn. Each charge is oriented and turned by itself, so the difference of two charges' printed slopes needn't be a level's.", "notes": [], "host_crystal": {"space_group": "Fd-3m", "a_b_c_Å": {"HSE06": [5.439, 5.439, 5.439], "DD-r²SCAN": [5.438, 5.438, 5.438], "r²SCAN": [5.444, 5.444, 5.444]}, "volume_per_atom_Å3": {"HSE06": 20.11, "DD-r²SCAN": 20.1, "r²SCAN": 20.17}, "bulk_modulus_GPa": {"HSE06": 98, "DD-r²SCAN": 99, "r²SCAN": 97}, "elastic_constants_in_HSE06_GPa": {"C11": 169, "C12": 63, "C44": 81}, "band_gap_eV": {"HSE06": 1.14, "DD-r²SCAN": 1.13, "r²SCAN": 0.77}, "gap_under_pressure_meV_per_GPa": {"HSE06": -17.8, "DD-r²SCAN": -17.0, "r²SCAN": -17.7, "G₀W₀": -15.4}, "dipole_to_add_per_unit_charge_for_the_conduction_band_in_HSE06_eV": [-1.7, -1.7, -1.7, 0.0, 0.0, 0.0]}, "states": [{"charge": 1, "net_spin_μB": 0, "structure_in_HSE06": {"point_group_within_0.04_Å": "mm2", "in_words": "One N lies between the sites, with 3 Si at 1.69 to 1.78 Å. One Si has 1 N at 1.69 Å and 2 Si at 2.29 Å, and lies 0.64 Å from a site of Si, which in the perfect crystal has 4 neighbours at a mean 2.35 Å. The host's other largest moves are Si by 0.34 Å and Si by 0.34 Å.", "nearest_atoms_Å": ["Si 0.00 0.00 0.84", "N 0.00 0.00 -0.84", "Si 1.19 -1.19 -1.41", "Si -1.20 1.20 -1.41", "Si 1.48 1.48 1.78", "Si -1.48 -1.48 1.78"]}, "Bader_charges_and_volumes_in_HSE06": "N -2.42 e and 17.4 Å³; Si +0.35 e and 19.0 Å³", "elastic_dipole_eV": {"HSE06": [-1.2, -1.2, 13.5, 0.0, 0.0, 7.2], "DD-r²SCAN": [-1.2, -1.2, 13.8, 0.0, 0.0, 7.2], "r²SCAN": [-1.1, -1.1, 13.6, 0.0, 0.0, 7.1]}, "relaxation_volume_Å3": {"HSE06": 6.0, "DD-r²SCAN": 6.1, "r²SCAN": 6.2}, "relaxation_volume_with_the_Fermi_level_at_the_conduction_band_Å3": {"HSE06": 3.2, "DD-r²SCAN": 3.4, "r²SCAN": 3.4}, "slopes_of_the_formation_energy": {"meV_per_%_of_biaxial_strain": {"(0 0 1)": {"HSE06": 125, "DD-r²SCAN": 125, "r²SCAN": 122}, "(0 1 0), (1 0 0)": {"HSE06": -132, "DD-r²SCAN": -135, "r²SCAN": -133}}, "meV_per_%_of_strain_under_uniaxial_stress": {"[1 1 0]": {"HSE06": -18, "DD-r²SCAN": -18, "r²SCAN": -19}, "[1 -1 0]": {"HSE06": 135, "DD-r²SCAN": 135, "r²SCAN": 133}, "[1 0 -1], [0 1 1], [1 0 1], [0 1 -1]": {"HSE06": -62, "DD-r²SCAN": -63, "r²SCAN": -62}}}}, {"charge": 0, "net_spin_μB": 1, "structure_in_HSE06": {"point_group_within_0.04_Å": "m", "in_words": "One N lies between the sites, with 3 Si at 1.72 to 1.77 Å. One Si has 1 N at 1.72 Å and 2 Si at 2.29 Å, and lies 0.73 Å from a site of Si, which in the perfect crystal has 4 neighbours at a mean 2.35 Å. The host's other largest moves are Si by 0.37 Å, Si by 0.33 Å and Si by 0.30 Å. The largest moments, in μB, are 0.35 on Si.", "nearest_atoms_Å": ["Si -0.11 0.11 0.85", "N 0.11 -0.11 -0.85", "Si 1.30 -1.30 -1.38", "Si -1.07 1.07 -1.44", "Si 1.58 1.34 1.77", "Si -1.34 -1.58 1.77", "Si -2.39 2.39 0.15"]}, "elastic_dipole_eV": {"HSE06": [-2.4, -2.4, 12.8, -0.3, 0.3, 6.6], "DD-r²SCAN": [-2.3, -2.3, 13.0, -0.2, 0.2, 6.4], "r²SCAN": [-2.3, -2.3, 12.8, -0.1, 0.1, 6.3]}, "relaxation_volume_Å3": {"HSE06": 4.3, "DD-r²SCAN": 4.6, "r²SCAN": 4.5}, "slopes_of_the_formation_energy": {"meV_per_%_of_biaxial_strain": {"(0 0 1)": {"HSE06": 143, "DD-r²SCAN": 141, "r²SCAN": 139}, "(0 1 0), (1 0 0)": {"HSE06": -122, "DD-r²SCAN": -124, "r²SCAN": -122}}, "meV_per_%_of_strain_under_uniaxial_stress": {"[1 1 0]": {"HSE06": -3, "DD-r²SCAN": -2, "r²SCAN": -1}, "[1 -1 0]": {"HSE06": 137, "DD-r²SCAN": 134, "r²SCAN": 132}, "[1 0 -1], [0 1 1]": {"HSE06": -54, "DD-r²SCAN": -56, "r²SCAN": -56}, "[1 0 1], [0 1 -1]": {"HSE06": -60, "DD-r²SCAN": -60, "r²SCAN": -58}}}}, {"charge": -1, "net_spin_μB": 0, "structure_in_HSE06": {"point_group_within_0.04_Å": "2", "in_words": "One N lies between the sites, with 2 Si at 1.64 Å. The host's other largest moves are Si by 0.37 Å and Si by 0.37 Å.", "nearest_atoms_Å": ["N 0.00 0.00 0.00", "Si 1.29 -0.88 -0.49", "Si -0.49 0.88 1.29"]}, "Bader_charges_and_volumes_in_HSE06": "N -2.21 e and 18.3 Å³", "elastic_dipole_eV": {"HSE06": [6.2, 6.3, 6.2, 5.7, -5.6, -5.7], "DD-r²SCAN": [6.4, 6.5, 6.4, 6.0, -5.8, -6.0], "r²SCAN": [6.2, 6.2, 6.2, 5.9, -5.8, -5.9]}, "relaxation_volume_Å3": {"HSE06": 10.2, "DD-r²SCAN": 10.3, "r²SCAN": 10.3}, "relaxation_volume_with_the_Fermi_level_at_the_conduction_band_Å3": {"HSE06": 13.0, "DD-r²SCAN": 13.1, "r²SCAN": 13.1}, "slopes_of_the_formation_energy": {"meV_per_%_of_biaxial_strain": {"(0 0 1), (1 0 0)": {"HSE06": -79, "DD-r²SCAN": -81, "r²SCAN": -79}, "(0 1 0)": {"HSE06": -76, "DD-r²SCAN": -80, "r²SCAN": -78}}, "meV_per_%_of_strain_under_uniaxial_stress": {"[1 1 0], [1 0 1], [0 1 -1]": {"HSE06": 24, "DD-r²SCAN": 25, "r²SCAN": 26}, "[1 -1 0], [0 1 1]": {"HSE06": -98, "DD-r²SCAN": -102, "r²SCAN": -100}, "[1 0 -1]": {"HSE06": -95, "DD-r²SCAN": -99, "r²SCAN": -98}}}}], "levels": [{"transition": "(+1/0)", "above_the_valence_band_eV": {"HSE06": 0.49, "DD-r²SCAN": 0.4, "r²SCAN": 0.22}, "growth_of_its_distance_from_the_valence_band_meV_per_GPa": {"HSE06": -11, "DD-r²SCAN": -10, "r²SCAN": -11}, "growth_of_its_distance_from_the_conduction_band_meV_per_GPa": {"HSE06": -7, "DD-r²SCAN": -7, "r²SCAN": -7}}, {"transition": "(0/-1)", "above_the_valence_band_eV": {"HSE06": 0.88, "DD-r²SCAN": 0.81, "r²SCAN": 0.58}, "growth_of_its_distance_from_the_valence_band_meV_per_GPa": {"HSE06": 36, "DD-r²SCAN": 36, "r²SCAN": 36}, "growth_of_its_distance_from_the_conduction_band_meV_per_GPa": {"HSE06": -54, "DD-r²SCAN": -53, "r²SCAN": -53}}], "agreement_of_the_methods": "Each of the defect's volumes and slopes has 3 methods. Of the 24 that aren't close to zero, they agree on every sign, and their range is a median 3% of the largest size. They agree on the order of the charges' volumes.", "series_in_HSE06": {"hydrostatic_pressure": {"volume_change_%": [-1.5, 0.0, 1.5], "pressure_GPa": [1.52, 0.0, -1.42], "band_gap_eV": [1.109, 1.136, 1.162], "charge_+1": {"change_in_formation_energy_meV": [56, 0, -55], "the_same_at_the_conduction_band_meV": [29, 0, -29], "mean_distance_from_N_to_its_3_nearest_Si_Å": [1.747, 1.752, 1.757]}, "charge_0": {"change_in_formation_energy_meV": [40, 0, -40], "mean_distance_from_N_to_its_3_nearest_Si_Å": [1.749, 1.753, 1.757]}, "charge_-1": {"change_in_formation_energy_meV": [92, 0, -94], "mean_distance_from_N_to_its_2_nearest_Si_Å": [1.642, 1.64, 1.638]}, "(+1/0)_above_the_valence_band_eV": [0.473, 0.49, 0.505], "(0/-1)_above_the_valence_band_eV": [0.934, 0.881, 0.827]}, "biaxial_strain_on_(0 0 1)_unless_another_is_named": {"strain_%": [-2.0, -1.0, 0.0, 1.0, 2.0], "stress_GPa": [-3.92, -1.9, 0.0, 1.8, 3.49], "volume_change_per_unit_strain": 1.26, "band_gap_eV": [0.89, 1.015, 1.136, 0.965, 0.8], "rise_of_the_valence_top_beyond_its_mean_slope_meV": [97, 46, 0, 86, 169], "what_spin–orbit_coupling_would_add_to_that_rise_meV": [0, 0, 0, -14, -15], "charge_+1": {"plane": ["(0 0 1)", "(0 0 1)", null, "(0 1 0)", "(0 1 0)"], "change_in_formation_energy_meV": [-171, -84, 0, -51, -111], "the_same_at_the_conduction_band_meV": [-417, -205, 0, -222, -447], "mean_distance_from_N_to_its_3_nearest_Si_Å": [1.742, 1.747, 1.752, 1.756, 1.76]}, "charge_0": {"plane": ["(0 0 1)", "(0 0 1)", null, "(0 1 0)", "(0 1 0)"], "change_in_formation_energy_meV": [-312, -150, 0, -124, -252], "mean_distance_from_N_to_its_3_nearest_Si_Å": [1.744, 1.749, 1.753, 1.756, 1.76]}, "charge_-1": {"plane": ["(0 1 0)", "(0 1 0)", null, "(0 0 1)", "(0 0 1)"], "change_in_formation_energy_meV": [43, 28, 0, -167, -334], "mean_distance_from_N_to_its_2_nearest_Si_Å": [1.645, 1.643, 1.64, 1.639, 1.638]}, "(+1/0)_above_the_valence_band_eV": [0.349, 0.424, 0.49, 0.416, 0.349], "(0/-1)_above_the_valence_band_eV": [1.236, 1.058, 0.881, 0.839, 0.799], "notes": ["At -2% and -1%, (0/-1) lies in the conduction band, so the charge -1 isn't stable in the gap there, though the supercell holds it."]}, "uniaxial_stress_along_[1 1 0]_unless_another_is_named": {"strain_%": [-1.0, 0.0, 1.0], "stress_GPa": [-1.76, 0.0, 1.7], "volume_change_per_unit_strain": 0.59, "band_gap_eV": [1.027, 1.136, 1.048], "rise_of_the_valence_top_beyond_its_mean_slope_meV": [74, 0, 40], "what_spin–orbit_coupling_would_add_to_that_rise_meV": [-13, 0, -5], "charge_+1": {"direction": ["[1 -1 0]", null, "[1 0 -1]"], "change_in_formation_energy_meV": [-65, 0, -26], "the_same_at_the_conduction_band_meV": [-174, 0, -115], "mean_distance_from_N_to_its_3_nearest_Si_Å": [1.747, 1.752, 1.754]}, "charge_0": {"direction": ["[1 -1 0]", null, "[1 0 1]"], "change_in_formation_energy_meV": [-142, 0, -62], "mean_distance_from_N_to_its_3_nearest_Si_Å": [1.749, 1.753, 1.754]}, "charge_-1": {"direction": ["[1 1 0]", null, "[1 -1 0]"], "change_in_formation_energy_meV": [-99, 0, -138], "mean_distance_from_N_to_its_2_nearest_Si_Å": [1.64, 1.64, 1.639]}, "(+1/0)_above_the_valence_band_eV": [0.413, 0.49, 0.454], "(0/-1)_above_the_valence_band_eV": [0.924, 0.881, 0.805]}}, "run_times": ["HSE06 relaxation and search for lower states of the perfect supercell, in the DFT code (256 atoms): 48 s on one H200.", "HSE06 relaxation and search for lower states, in the DFT code, 3 runs (257 atoms): 54 to 61 s each on one H200.", "HSE06 relaxations and searches for lower states under strain of the perfect supercell, in the DFT code, 7 runs (256 atoms): 78 to 147 s each on one H200.", "HSE06 relaxations and searches for lower states under strain, in the DFT code, 2 runs (257 atoms): 373 to 396 s each on one H100.", "HSE06 relaxations and searches for lower states under strain, in the DFT code (257 atoms): 390 s on one H200.", "DD-r²SCAN relaxation and search for lower states of the perfect supercell, in the DFT code (256 atoms): 62 s on one H200.", "DD-r²SCAN relaxation and search for lower states, in the DFT code, 3 runs (257 atoms): 68 to 78 s each on one H200.", "r²SCAN relaxation and search for lower states of the perfect supercell, in the DFT code (256 atoms): 229 s on 16 vCPUs (AMD EPYC).", "r²SCAN relaxation and search for lower states, in the DFT code, 3 runs (257 atoms): 212 to 266 s each on 16 vCPUs (AMD EPYC)."]}